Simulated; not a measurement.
{"series": "The Σ67 (337)[1-10] symmetric tilt boundary in diamond crystals", "what_changes": "the crystal", "about": "These values are gathered from the members' own records, and the series may have further members that aren't given here. A pair of members is compared in the methods that have both. The methods disagree on it if two put it in opposite orders, each by more than any stated margin, and it's otherwise too close to tell if one is within that margin. Signs are counted likewise. A percentage is null where the mean size is within the margin. Agreement between methods doesn't show that they're right.", "quantities": [{"quantity": "the boundary's energy, in J/m²", "methods_and_checks": ["DFT at 0 K in the DFT code, on the lowest form that a search with potentials found, but for any that was set aside. r²SCAN relaxed it, and HSE06 and PBEsol are single points, scaled to their own bulk volumes. The parted faces keep the boundary's repeat, with no larger reconstruction, and may keep part of the boundary. A larger repeat or a further search may find a weaker cut. Our energies of semiconductors' boundaries have no lab check, as we found no usable measurement in Si or Ge."], "members": [{"member": "C", "note": "Few or none of the search's random starts led straight to this form, so a lower one may well exist.", "r²SCAN": 3.333, "HSE06": 3.364, "PBEsol": 3.178}, {"member": "Ge", "note": "Few or none of the search's random starts led straight to this form, so a lower one may well exist. The grains are distorted even in their middles (an atom's neighbours lie up to 0.17 Å from their places), so the two boundaries interact. ", "r²SCAN": 0.56, "HSE06": 0.52, "PBEsol": 0.483}, {"member": "Si", "note": "Few or none of the search's random starts led straight to this form, so a lower one may well exist. The grains are distorted even in their middles (an atom's neighbours lie up to 0.19 Å from their places), so the two boundaries interact. ", "r²SCAN": 0.634, "HSE06": 0.61, "PBEsol": 0.532}], "agreement": {"margin": 0.02, "all methods": {"on_each_member's_sign": {"agree": 3, "disagree": 0}, "on_each_pair's_order": {"agree": 3, "disagree": 0}}, "HSE06 against r²SCAN": {"on_each_member's_sign": {"agree": 3, "disagree": 0}, "on_each_pair's_order": {"agree": 3, "disagree": 0}, "mean_difference": -0.011, "mean_absolute_difference_as_percent_of_the_mean_size": 2.1, "mean_absolute_difference_in_changes_between_members_as_percent_of_their_mean_size": 2.6}, "PBEsol against r²SCAN": {"on_each_member's_sign": {"agree": 3, "disagree": 0}, "on_each_pair's_order": {"agree": 3, "disagree": 0}, "mean_difference": -0.111, "mean_absolute_difference_as_percent_of_the_mean_size": 7.4, "mean_absolute_difference_in_changes_between_members_as_percent_of_their_mean_size": 2.8}}}, {"quantity": "the work of separation, in J/m²", "methods_and_checks": ["DFT at 0 K in the DFT code, on the lowest form that a search with potentials found, but for any that was set aside. r²SCAN relaxed it, and HSE06 and PBEsol are single points, scaled to their own bulk volumes. The parted faces keep the boundary's repeat, with no larger reconstruction, and may keep part of the boundary. A larger repeat or a further search may find a weaker cut. Our energies of semiconductors' boundaries have no lab check, as we found no usable measurement in Si or Ge."], "members": [{"member": "C", "note": "Few or none of the search's random starts led straight to this form, so a lower one may well exist.", "r²SCAN": 6.59, "HSE06": 7.25, "PBEsol": 7.17}, {"member": "Ge", "note": "Few or none of the search's random starts led straight to this form, so a lower one may well exist. The grains are distorted even in their middles (an atom's neighbours lie up to 0.17 Å from their places), so the two boundaries interact. ", "r²SCAN": 1.68, "HSE06": 1.62, "PBEsol": 1.53}, {"member": "Si", "note": "Few or none of the search's random starts led straight to this form, so a lower one may well exist. The grains are distorted even in their middles (an atom's neighbours lie up to 0.19 Å from their places), so the two boundaries interact. ", "r²SCAN": 2.56, "HSE06": 2.58, "PBEsol": 2.4}], "agreement": {"margin": 0.04, "all methods": {"on_each_member's_sign": {"agree": 3, "disagree": 0}, "on_each_pair's_order": {"agree": 3, "disagree": 0}}, "HSE06 against r²SCAN": {"on_each_member's_sign": {"agree": 3, "disagree": 0}, "on_each_pair's_order": {"agree": 3, "disagree": 0}, "mean_difference": 0.207, "mean_absolute_difference_as_percent_of_the_mean_size": 6.8, "mean_absolute_difference_in_changes_between_members_as_percent_of_their_mean_size": 14.7}, "PBEsol against r²SCAN": {"on_each_member's_sign": {"agree": 3, "disagree": 0}, "on_each_pair's_order": {"agree": 3, "disagree": 0}, "mean_difference": 0.09, "mean_absolute_difference_as_percent_of_the_mean_size": 8.2, "mean_absolute_difference_in_changes_between_members_as_percent_of_their_mean_size": 15.1}}}, {"quantity": "the excess volume, in Å³/Å²", "methods_and_checks": ["DFT at 0 K in the DFT code, on the lowest form that a search with potentials found, but for any that was set aside. r²SCAN relaxed it, and HSE06 and PBEsol are single points, scaled to their own bulk volumes. The parted faces keep the boundary's repeat, with no larger reconstruction, and may keep part of the boundary. A larger repeat or a further search may find a weaker cut. Our energies of semiconductors' boundaries have no lab check, as we found no usable measurement in Si or Ge."], "members": [{"member": "C", "note": "Few or none of the search's random starts led straight to this form, so a lower one may well exist.", "r²SCAN": 0.36}, {"member": "Ge", "note": "Few or none of the search's random starts led straight to this form, so a lower one may well exist. The grains are distorted even in their middles (an atom's neighbours lie up to 0.17 Å from their places), so the two boundaries interact. ", "r²SCAN": 0.42}, {"member": "Si", "note": "Few or none of the search's random starts led straight to this form, so a lower one may well exist. The grains are distorted even in their middles (an atom's neighbours lie up to 0.19 Å from their places), so the two boundaries interact. ", "r²SCAN": 0.4}]}]}